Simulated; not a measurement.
{"material": "P2₁/c La₂Si₂O₇(011) on P2/c GdTaO₄(001)", "family": "junctions of semiconductors and insulators", "design": {"substrate": "GdTaO4", "film": "La2Si2O7", "fit": 1}, "method": "One abrupt interface between two stoichiometric slabs in vacuum, at 0 K, with the film strained to the substrate. Indices are on the axes of each space group's standard setting. Each crystal was relaxed beforehand in r²SCAN+rVV10 in VASP. The learned potential PET-MAD ranked its faces and endings, and with D3 chose the arrangement, and but for magnetic metals and some other magnets set the film's thinning and inner displacements and each slab's far face, which DFT holds as they are. r²SCAN+rVV10 in our DFT code (PAW, 480 eV, dipole correction) relaxed up to 6 Å on each side of the interface, and the same atoms of each slab alone, for up to three pairs of endings. The values are those of the pair with the highest work of separation less the cost of its two cuts, which is the potential's less what the bare slabs gain in DFT. Band edges are those of the unstrained bulk crystals in HSE06, plus any spin–orbit shift from r²SCAN in VASP, lined up by the atoms' potentials in each slab's middle, and followed to the interface along any field there.", "check_against_measurements": {"summary": "The valence offsets were compared with published measurements on 103 pairs, whatever face was measured, and the conduction offsets on 40, many of them derived from measured gaps. They were 0.91 and 0.93 eV off (root mean square). Half of the valence offsets were within 0.38 eV, but 19 missed by over 1 eV, and the worst by 3.9 eV. Sorted afterwards, those with a face that is said to be made neutral by a partly filled plane, or with a warning of a field, did no better than predicting no change, and those with a gap of over 6 eV were about 1.2 eV off. The work and the dipole are unchecked. About a fifth of the library was added after this comparison: most of its magnets, ordered alloys and semimetals, every crystal of over 24 atoms, and those with Pr, Nd or a noble gas.", "properties": {"valence offset": {"bar": "missed, with a mean error in a change of 0.92 eV, against a bar of 0.35 and 1.76 for predicting no change", "least_change_taken_as_resolved": "0.95 eV"}, "conduction offset": {"bar": "missed, with a mean error in a change of 0.70 eV, against a bar of 0.35 and 1.42 for predicting no change", "least_change_taken_as_resolved": "0.95 eV"}}}, "known_limit": "Where our DFT code holds a lanthanide's 4f shell in the core, it uses pslibrary's PAW files with an added f projector. That projector was set by agreement with VASP, so a repeat in VASP isn't wholly independent.", "warnings": ["The 4f electrons of Gd are held in the core, as for a trivalent atom, by pslibrary's PAW files with an added f projector that was set by agreement with VASP.", "Only those faces of La₂Si₂O₇ that have small cells were tried, so it may have one of lower energy.", "Nothing tests how far the two crystals would react in time, or whether this interface could be grown. Other faces, endings or oxygen contents can give very different values."], "caution": "Some of these results are doubtful; see the notes after them.", "substrate": {"formula": "GdTaO4", "space_group": "P2/c", "lattice_lengths_A": [5.141, 5.462, 5.326], "face": "(001)", "cells_in_the_ending": 1, "outer_planes_before_relaxing": "O, O at 0.5 Å, GdTa at 1.3 Å, O at 2.1 Å (the cut goes through a plane of O₂, and leaves it partly filled, with O)", "on_the_relaxed_bare_face": "each element's outermost atom lies at a depth of 0.0 Å for O, 1.1 Å for Gd and 1.1 Å for Ta", "hse06_gap_eV": 5.6, "r2scan_rvv10_gap_without_spin_orbit_coupling_eV": 4.54, "spin_orbit_coupling_included": true, "bare_ionisation_energy_eV": 8.46, "bare_electron_affinity_eV": 2.85}, "film": {"formula": "La2Si2O7", "space_group": "P2_1/c", "lattice_lengths_A": [5.424, 8.746, 14.177], "face": "(011)", "cells_in_the_ending": 1, "outer_planes_before_relaxing": "La, La at 0.4 Å, O₂ at 0.9 Å, O₃ at 1.4 Å (the cut goes through a plane of La₂O, and leaves it partly filled, with La)", "on_the_relaxed_bare_face": "each element's outermost atom lies at a depth of 0.0 Å for La, 0.2 Å for O and 1.2 Å for Si", "note": "The lattice lengths are the unstrained crystal's, and the bare levels the strained film's.", "hse06_gap_eV": 6.95, "r2scan_rvv10_gap_without_spin_orbit_coupling_eV": 5.57, "spin_orbit_coupling_included": true, "bare_ionisation_energy_eV": 6.75, "bare_electron_affinity_eV": -0.2}, "fit": "1 cell of La₂Si₂O₇(011) on 3 of GdTaO₄(001), with [100] along [010], in 84.2 Å² and 258 atoms; the film is strained by +0.7% and −2.3% in the plane and +0.8% along its normal", "values": {"valence_offset_eV": -0.27, "conduction_offset_eV": 1.07, "work_of_separation_J_per_m2": 1.08, "shortest_distance_across_A": 2.2, "interface_dipole_eV": -1.98, "alignment": "straddling (type I), with the lower conduction edge in GdTaO₄ and the higher valence edge in GdTaO₄"}, "standard_errors": {}, "definitions": {"valence_offset_eV": "The film's valence edge less the substrate's.", "conduction_offset_eV": "The film's conduction edge less the substrate's.", "work_of_separation_J_per_m2": "The energy to part the interface into two relaxed slabs, with the film still strained.", "shortest_distance_across_A": "The shortest distance between an atom of the substrate and one of the film.", "interface_dipole_eV": "How far joining raises the film's levels against the substrate's, from where a common vacuum level puts them."}, "search": ["the learned potential PET-MAD, with D3's dispersion, relaxed 32 placings, and has a work of separation of 1.14 J/m² for this one", "GdTaO₄ ends, before relaxing and in one cell of its face, in O, O at 0.5 Å, GdTa at 1.3 Å, O at 2.1 Å (the cut goes through a plane of O₂, and leaves it partly filled, with O)", "La₂Si₂O₇ ends, before relaxing and in one cell of its face, in La, La at 0.4 Å, O₂ at 0.9 Å, O₃ at 1.4 Å (the cut goes through a plane of La₂O, and leaves it partly filled, with La)", "the potential has no spin, and was given Y in place of Gd"], "other_endings": [], "bonding": "shortest distance across 2.20 Å (O–Ta, the film's atom first); contacts within 1.17 times their covalent radii and 0.7 Å of both atoms' shortest: O–Ta 1.2 per nm² at 2.20 Å, La–O 5.9 per nm² at 2.33–2.84 Å, O–Gd 4.7 per nm² at 2.40–2.59 Å", "structure": {"cell_A": [[0.0, 5.462, 0.0], [-15.423, 0.0, 0.0], [0.0, 0.0, 53.76]], "symbols": "O O Gd Ta O O O O Gd Ta O O O O Gd Ta O O O O Gd Ta O O O O Gd Ta O O O O Gd Ta O O O O Gd Ta O O O O Gd Ta O O O O Gd Ta O O O O Gd Ta O O O O Gd Ta O O O O Gd Ta O O O O Gd Ta O O O O Gd Ta O O O O Gd Ta O O O O Gd Ta O O O O Gd Ta O O O O Gd Ta O O O O Gd Ta O O O O Gd Ta O O O O Gd Ta O O La La O O O O O La O Si O O Si O Si Si O O O La O O O O La O O O Si Si O Si O O Si O La O O O O O La La La La O O O O O La O Si O O Si O Si Si O O O La O O O O La O O O Si Si O Si O O Si O La O O O O O La La La La O O O O O La O Si O O Si O Si Si O O O La O O O O La O O O Si Si O Si O O Si O La O O O O O La La", "substrate_atoms": 126, "positions_from_the_learned_potential_A": [[-10.03, 2.74, 6.74], [-6.91, 5.14, 6.92], [-8.4, 1.29, 7.83], [-5.8, 3.94, 7.78], [-9.62, 5.08, 8.53], [-7.12, 2.97, 8.87], [-9.79, 2.45, 9.34], [-7.19, 0.41, 9.6], [-8.59, 4.16, 10.42], [-6.0, 1.62, 10.43], [-9.99, 0.4, 11.22], [-7.35, 2.41, 11.64], [-10.11, 3.02, 11.84], [-7.5, 5.01, 12.27], [-8.89, 1.28, 13.05], [-6.32, 3.79, 13.05], [-10.28, 5.01, 13.83], [-7.65, 3.07, 14.33], [-5.29, 2.39, 14.42], [-7.81, 0.46, 14.91], [-9.2, 4.18, 15.69], [-6.63, 1.68, 15.69], [-5.45, 0.46, 16.48], [-7.96, 2.39, 16.97], [-5.6, 3.07, 17.06], [-8.12, 5.01, 17.56], [-9.51, 1.28, 18.34], [-6.94, 3.79, 18.34], [-5.76, 5.01, 19.12], [-8.27, 3.04, 19.57], [-5.89, 2.4, 19.76], [-8.44, 0.43, 20.21], [-9.85, 4.2, 21.0], [-7.25, 1.65, 20.98], [-6.1, 0.38, 21.78], [-8.58, 2.55, 22.1], [-6.13, 2.91, 22.49], [-8.85, 5.13, 22.94], [-10.06, 1.29, 23.9], [-7.58, 3.86, 23.48], [-6.27, 4.93, 24.33], [-8.37, 2.78, 24.69], [-4.89, 2.74, 6.74], [-1.77, 5.14, 6.92], [-3.26, 1.29, 7.83], [-0.66, 3.94, 7.78], [-4.47, 5.08, 8.53], [-1.98, 2.97, 8.87], [-4.65, 2.45, 9.34], [-2.05, 0.41, 9.6], [-3.45, 4.16, 10.42], [-0.86, 1.62, 10.43], [-4.85, 0.4, 11.22], [-2.21, 2.41, 11.64], [-4.97, 3.02, 11.84], [-2.36, 5.01, 12.27], [-3.75, 1.28, 13.05], [-1.18, 3.79, 13.05], [-5.14, 5.01, 13.83], [-2.51, 3.07, 14.33], [-0.15, 2.39, 14.42], [-2.67, 0.46, 14.91], [-4.06, 4.18, 15.69], [-1.49, 1.68, 15.69], [-0.31, 0.46, 16.48], [-2.82, 2.39, 16.97], [-0.46, 3.07, 17.06], [-2.98, 5.01, 17.56], [-4.37, 1.28, 18.34], [-1.8, 3.79, 18.34], [-0.62, 5.01, 19.12], [-3.14, 3.02, 19.55], [-0.75, 2.38, 19.74], [-3.28, 0.39, 20.18], [-4.69, 4.17, 20.96], [-2.11, 1.62, 20.95], [-0.99, 0.34, 21.81], [-3.44, 2.5, 22.03], [-0.97, 2.94, 22.41], [-3.63, 5.11, 22.88], [-4.86, 1.31, 23.6], [-2.26, 3.95, 23.47], [-1.08, 5.03, 24.46], [-3.18, 2.79, 24.52], [-15.17, 2.74, 6.74], [-12.05, 5.14, 6.92], [-13.54, 1.29, 7.83], [-10.94, 3.94, 7.78], [-14.76, 5.08, 8.53], [-12.26, 2.97, 8.87], [-14.93, 2.45, 9.34], [-12.33, 0.41, 9.6], [-13.73, 4.16, 10.42], [-11.14, 1.62, 10.43], [-15.13, 0.4, 11.22], [-12.49, 2.41, 11.64], [-15.25, 3.02, 11.84], [-12.64, 5.01, 12.27], [-14.03, 1.28, 13.05], [-11.46, 3.79, 13.05], [-15.42, 5.01, 13.83], [-12.79, 3.07, 14.33], [-10.44, 2.39, 14.42], [-12.95, 0.46, 14.91], [-14.34, 4.18, 15.69], [-11.77, 1.68, 15.69], [-10.59, 0.46, 16.48], [-13.1, 2.39, 16.97], [-10.74, 3.07, 17.06], [-13.26, 5.01, 17.56], [-14.65, 1.28, 18.34], [-12.08, 3.79, 18.34], [-10.9, 5.01, 19.12], [-13.41, 3.04, 19.58], [-11.03, 2.39, 19.74], [-13.53, 0.43, 20.17], [-14.92, 4.16, 20.92], [-12.33, 1.61, 20.98], [-11.18, 0.45, 21.86], [-13.7, 2.4, 22.14], [-11.33, 3.03, 22.42], [-13.84, 5.06, 22.74], [-15.12, 1.23, 23.53], [-12.74, 3.77, 23.58], [-11.64, 4.98, 24.51], [-14.25, 3.09, 24.58], [-3.35, 1.37, 47.02], [-9.14, 1.15, 46.9], [-1.71, 2.94, 46.83], [-1.46, 0.14, 46.49], [-9.55, 4.33, 46.63], [-11.07, 1.57, 46.17], [-4.51, 5.07, 46.34], [-14.93, 1.58, 45.8], [-7.81, 2.63, 45.61], [-1.49, 4.15, 45.75], [-4.59, 2.53, 45.5], [-7.59, 5.4, 45.52], [-8.52, 4.07, 45.41], [-13.1, 0.2, 45.11], [-4.3, 4.08, 45.07], [-12.07, 1.44, 44.92], [-0.11, 3.79, 45.02], [-13.06, 2.71, 44.79], [-2.71, 4.16, 44.67], [-6.32, 1.34, 44.13], [-9.13, 4.11, 43.86], [-5.16, 4.56, 43.81], [-15.31, 0.98, 43.71], [-11.16, 1.32, 43.57], [-14.0, 4.23, 43.22], [-2.17, 1.56, 42.65], [-7.22, 2.83, 42.47], [-4.8, 1.78, 42.32], [-8.28, 4.06, 42.47], [-0.59, 1.37, 42.32], [-7.42, 5.43, 42.2], [-11.65, 1.37, 42.04], [-12.68, 0.14, 41.7], [-0.01, 2.72, 41.64], [-3.39, 1.56, 41.61], [-12.46, 2.73, 41.61], [-5.27, 4.17, 41.49], [-0.27, 0.13, 41.31], [-9.13, 3.74, 41.14], [-10.41, 1.08, 41.06], [-3.43, 0.21, 40.7], [-3.31, 2.79, 40.51], [-8.2, 1.48, 40.33], [-11.1, 4.25, 40.15], [-13.99, 1.42, 39.9], [-1.47, 4.2, 39.72], [-6.35, 2.89, 39.54], [-6.23, 0.01, 39.35], [-14.68, 4.61, 38.99], [-0.54, 1.95, 38.91], [-9.4, 0.09, 38.74], [-4.4, 1.51, 38.56], [-12.64, 2.95, 38.44], [-6.27, 4.12, 38.44], [-9.67, 2.96, 38.41], [-12.41, 0.07, 38.36], [-13.44, 4.3, 38.01], [-2.27, 0.23, 37.9], [-9.09, 4.32, 37.72], [-1.41, 1.58, 37.61], [-4.91, 3.82, 37.64], [-2.44, 2.83, 37.5], [-7.51, 4.13, 37.4], [-10.99, 1.47, 36.92], [-13.88, 4.3, 36.45], [-9.88, 4.72, 36.38], [-4.52, 0.99, 36.34], [-0.52, 1.4, 36.26], [-3.42, 4.24, 35.79], [-6.9, 1.57, 35.31], [-11.96, 2.88, 35.21], [-9.5, 1.88, 35.06], [-12.99, 4.12, 35.1], [-5.31, 1.39, 34.99], [-12.13, 0.02, 34.81], [-0.96, 1.4, 34.7], [-2.0, 0.17, 34.36], [-4.74, 2.75, 34.3], [-8.13, 1.59, 34.27], [-1.77, 2.76, 34.27], [-10.0, 4.2, 34.15], [-5.01, 0.16, 33.98], [-13.87, 3.77, 33.8], [-15.15, 1.1, 33.72], [-8.17, 0.24, 33.36], [-8.05, 2.82, 33.17], [-12.93, 1.51, 32.99], [-0.41, 4.28, 32.81], [-3.3, 1.45, 32.56], [-6.21, 4.22, 32.38], [-11.09, 2.92, 32.2], [-10.97, 0.03, 32.01], [-3.99, 4.64, 31.65], [-5.27, 1.98, 31.57], [-14.13, 0.12, 31.4], [-9.13, 1.54, 31.23], [-1.95, 2.98, 31.1], [-10.99, 4.15, 31.12], [-14.39, 3.12, 30.84], [-1.7, 0.1, 31.06], [-2.75, 4.34, 30.71], [-6.96, 0.23, 30.52], [-13.78, 4.5, 30.21], [-6.09, 1.59, 30.23], [-9.56, 3.88, 30.48], [-7.2, 2.77, 30.24], [-12.15, 4.21, 30.0], [-0.34, 1.57, 29.58], [-3.35, 4.38, 29.21], [-14.3, 5.12, 28.83], [-9.6, 0.85, 28.85], [-5.19, 1.51, 28.87], [-8.09, 4.26, 28.6], [-11.76, 1.27, 27.36], [-1.21, 3.25, 28.15], [-13.48, 3.03, 27.12], [-2.29, 4.48, 27.99], [-10.06, 1.49, 27.44], [-1.39, 0.35, 27.95], [-5.93, 1.4, 27.36], [-6.59, 5.42, 27.36], [-9.82, 3.08, 27.41], [-12.9, 1.83, 26.21], [-6.82, 2.73, 27.31], [-15.3, 4.38, 26.53], [-9.64, 0.59, 26.17], [-3.03, 4.44, 26.6], [-5.01, 1.48, 26.01], [-13.89, 0.66, 25.75], [-11.84, 2.39, 25.06], [-5.11, 4.0, 26.12], [-11.53, 4.42, 26.82]], "relaxed_positions_A": [[-10.03, 2.74, 6.74], [-6.91, 5.14, 6.92], [-8.4, 1.29, 7.83], [-5.8, 3.94, 7.78], [-9.62, 5.08, 8.53], [-7.12, 2.97, 8.87], [-9.79, 2.45, 9.34], [-7.19, 0.41, 9.6], [-8.59, 4.16, 10.42], [-6.0, 1.62, 10.43], [-9.99, 0.4, 11.22], [-7.35, 2.41, 11.64], [-10.11, 3.02, 11.84], [-7.5, 5.01, 12.27], [-8.89, 1.28, 13.05], [-6.32, 3.79, 13.05], [-10.28, 5.01, 13.83], [-7.65, 3.07, 14.33], [-5.29, 2.39, 14.42], [-7.81, 0.46, 14.91], [-9.2, 4.18, 15.69], [-6.63, 1.68, 15.69], [-5.45, 0.46, 16.48], [-7.96, 2.39, 16.97], [-5.6, 3.07, 17.06], [-8.12, 5.01, 17.56], [-9.51, 1.28, 18.34], [-6.94, 3.79, 18.34], [-5.76, 5.01, 19.12], [-8.27, 3.05, 19.57], [-5.9, 2.39, 19.76], [-8.43, 0.44, 20.22], [-9.85, 4.2, 21.03], [-7.25, 1.66, 21.0], [-6.13, 0.38, 21.83], [-8.57, 2.54, 22.13], [-6.12, 2.92, 22.48], [-8.85, 5.11, 22.99], [-10.06, 1.3, 23.95], [-7.55, 3.86, 23.51], [-6.23, 4.9, 24.37], [-8.29, 2.75, 24.72], [-4.89, 2.74, 6.74], [-1.77, 5.14, 6.92], [-3.26, 1.29, 7.83], [-0.66, 3.94, 7.78], [-4.47, 5.08, 8.53], [-1.98, 2.97, 8.87], [-4.65, 2.45, 9.34], [-2.05, 0.41, 9.6], [-3.45, 4.16, 10.42], [-0.86, 1.62, 10.43], [-4.85, 0.4, 11.22], [-2.21, 2.41, 11.64], [-4.97, 3.02, 11.84], [-2.36, 5.01, 12.27], [-3.75, 1.28, 13.05], [-1.18, 3.79, 13.05], [-5.14, 5.01, 13.83], [-2.51, 3.07, 14.33], [-0.15, 2.39, 14.42], [-2.67, 0.46, 14.91], [-4.06, 4.18, 15.69], [-1.49, 1.68, 15.69], [-0.31, 0.46, 16.48], [-2.82, 2.39, 16.97], [-0.46, 3.07, 17.06], [-2.98, 5.01, 17.56], [-4.37, 1.28, 18.34], [-1.8, 3.79, 18.34], [-0.62, 5.01, 19.12], [-3.13, 3.03, 19.55], [-0.76, 2.38, 19.74], [-3.27, 0.41, 20.19], [-4.69, 4.17, 20.98], [-2.11, 1.63, 20.97], [-1.02, 0.34, 21.85], [-3.43, 2.49, 22.06], [-0.97, 2.95, 22.42], [-3.63, 5.11, 22.91], [-4.86, 1.32, 23.68], [-2.26, 3.95, 23.49], [-1.09, 5.02, 24.5], [-3.13, 2.79, 24.57], [-15.17, 2.74, 6.74], [-12.05, 5.14, 6.92], [-13.54, 1.29, 7.83], [-10.94, 3.94, 7.78], [-14.76, 5.08, 8.53], [-12.26, 2.97, 8.87], [-14.93, 2.45, 9.34], [-12.33, 0.41, 9.6], [-13.73, 4.16, 10.42], [-11.14, 1.62, 10.43], [-15.13, 0.4, 11.22], [-12.49, 2.41, 11.64], [-15.25, 3.02, 11.84], [-12.64, 5.01, 12.27], [-14.03, 1.28, 13.05], [-11.46, 3.79, 13.05], [-15.42, 5.01, 13.83], [-12.79, 3.07, 14.33], [-10.44, 2.39, 14.42], [-12.95, 0.46, 14.91], [-14.34, 4.18, 15.69], [-11.77, 1.68, 15.69], [-10.59, 0.46, 16.48], [-13.1, 2.39, 16.97], [-10.74, 3.07, 17.06], [-13.26, 5.01, 17.56], [-14.65, 1.28, 18.34], [-12.08, 3.79, 18.34], [-10.9, 5.01, 19.12], [-13.41, 3.05, 19.58], [-11.03, 2.4, 19.75], [-13.52, 0.44, 20.19], [-14.91, 4.16, 20.96], [-12.32, 1.62, 21.02], [-11.18, 0.46, 21.89], [-13.7, 2.41, 22.17], [-11.33, 3.04, 22.47], [-13.82, 5.09, 22.78], [-15.13, 1.23, 23.6], [-12.75, 3.78, 23.63], [-11.66, 4.99, 24.57], [-14.27, 3.13, 24.62], [-3.38, 1.37, 47.09], [-9.16, 1.15, 46.96], [-1.74, 2.94, 46.89], [-1.48, 0.14, 46.56], [-9.57, 4.33, 46.69], [-11.09, 1.57, 46.24], [-4.53, 5.07, 46.41], [-14.96, 1.58, 45.87], [-7.84, 2.63, 45.67], [-1.51, 4.15, 45.82], [-4.61, 2.53, 45.57], [-7.61, 5.4, 45.59], [-8.55, 4.07, 45.47], [-13.12, 0.2, 45.18], [-4.32, 4.08, 45.14], [-12.09, 1.44, 44.99], [-0.13, 3.79, 45.08], [-13.09, 2.71, 44.86], [-2.73, 4.16, 44.73], [-6.34, 1.34, 44.2], [-9.15, 4.11, 43.93], [-5.18, 4.56, 43.88], [-15.33, 0.98, 43.77], [-11.18, 1.32, 43.63], [-14.03, 4.23, 43.28], [-2.2, 1.56, 42.71], [-7.25, 2.83, 42.54], [-4.82, 1.78, 42.39], [-8.31, 4.06, 42.54], [-0.62, 1.37, 42.38], [-7.45, 5.43, 42.27], [-11.67, 1.37, 42.1], [-12.71, 0.14, 41.76], [-0.03, 2.72, 41.7], [-3.42, 1.56, 41.68], [-12.48, 2.73, 41.67], [-5.29, 4.17, 41.55], [-0.3, 0.13, 41.38], [-9.15, 3.74, 41.21], [-10.44, 1.08, 41.12], [-3.46, 0.21, 40.76], [-3.34, 2.79, 40.58], [-8.22, 1.48, 40.4], [-11.12, 4.25, 40.22], [-14.02, 1.43, 39.96], [-1.5, 4.2, 39.78], [-6.37, 2.89, 39.6], [-6.26, 0.01, 39.41], [-14.7, 4.61, 39.05], [-0.56, 1.95, 38.97], [-9.42, 0.09, 38.8], [-4.42, 1.51, 38.63], [-12.66, 2.95, 38.51], [-6.3, 4.12, 38.5], [-9.69, 2.96, 38.47], [-12.43, 0.07, 38.42], [-13.46, 4.3, 38.07], [-2.29, 0.23, 37.96], [-9.12, 4.32, 37.78], [-1.43, 1.58, 37.67], [-4.93, 3.82, 37.7], [-2.46, 2.83, 37.56], [-7.54, 4.13, 37.46], [-11.01, 1.47, 36.98], [-13.91, 4.3, 36.52], [-9.9, 4.72, 36.44], [-4.55, 0.99, 36.4], [-0.54, 1.4, 36.32], [-3.44, 4.24, 35.86], [-6.92, 1.57, 35.38], [-11.99, 2.88, 35.28], [-9.52, 1.88, 35.13], [-13.02, 4.13, 35.17], [-5.34, 1.39, 35.06], [-12.16, 0.02, 34.88], [-0.99, 1.4, 34.77], [-2.02, 0.17, 34.42], [-4.77, 2.75, 34.36], [-8.15, 1.59, 34.34], [-1.79, 2.76, 34.34], [-10.03, 4.2, 34.21], [-5.03, 0.16, 34.04], [-13.89, 3.77, 33.87], [-15.17, 1.11, 33.78], [-8.19, 0.24, 33.42], [-8.07, 2.82, 33.24], [-12.96, 1.51, 33.06], [-0.44, 4.28, 32.88], [-3.33, 1.45, 32.62], [-6.23, 4.22, 32.44], [-11.11, 2.92, 32.26], [-10.99, 0.04, 32.07], [-4.02, 4.64, 31.71], [-5.3, 1.98, 31.63], [-14.16, 0.12, 31.46], [-9.16, 1.54, 31.29], [-1.97, 2.98, 31.17], [-11.01, 4.15, 31.18], [-14.41, 3.12, 30.9], [-1.73, 0.1, 31.12], [-2.78, 4.34, 30.77], [-6.99, 0.23, 30.57], [-13.8, 4.5, 30.28], [-6.11, 1.59, 30.3], [-9.58, 3.88, 30.53], [-7.23, 2.77, 30.3], [-12.17, 4.22, 30.05], [-0.37, 1.57, 29.67], [-3.37, 4.37, 29.27], [-14.31, 5.12, 28.89], [-9.59, 0.87, 28.89], [-5.2, 1.51, 28.94], [-8.09, 4.26, 28.67], [-11.77, 1.29, 27.41], [-1.21, 3.26, 28.22], [-13.51, 3.04, 27.17], [-2.3, 4.48, 28.05], [-10.06, 1.51, 27.48], [-1.41, 0.36, 28.02], [-5.93, 1.41, 27.43], [-6.6, 5.43, 27.4], [-9.82, 3.1, 27.43], [-12.91, 1.84, 26.28], [-6.81, 2.74, 27.37], [-15.32, 4.41, 26.61], [-9.66, 0.61, 26.21], [-3.01, 4.41, 26.64], [-4.99, 1.49, 26.08], [-13.9, 0.67, 25.81], [-11.87, 2.41, 25.12], [-5.1, 4.02, 26.21], [-11.56, 4.44, 26.9]], "largest_force_eV_per_A": 0.014}, "notes_on_the_results": {"warnings": ["GdTaO₄'s bare levels, and so the dipole, are those of its partly filled plane, and may be far from a real surface's. So may the line-up, where the crystals hardly bond.", "Alone, the slab of La₂Si₂O₇ has states deep in its gap, as a face that isn't fully reconstructed does. Its bare levels, the dipole and the work may therefore be far from a real surface's, and so may the line-up where the crystals hardly bond.", "The joined cell has rearranged, moving an atom of La in La₂Si₂O₇ by 1.9 Å, and another search could end elsewhere.", "Alone, the slab of La₂Si₂O₇ has rearranged, moving an atom of La by 2.5 Å, much as in the joined cell. Its bare levels are that slab's, and the work is measured against it."]}, "run_times": ["structure search with the learned potential PET-MAD and D3 (258 atoms): 741 s on 16 vCPUs (Intel Xeon).", "r²SCAN+rVV10 potentials and edges of a bulk crystal in our DFT code (12 atoms): 5 s on 16 vCPUs (AMD EPYC).", "HSE06 band edges of a bulk crystal in our DFT code (12 atoms): 31 s on 16 vCPUs (AMD EPYC).", "r²SCAN+rVV10 potentials and edges of a bulk crystal in our DFT code (44 atoms): 11 s on 16 vCPUs (AMD EPYC).", "HSE06 band edges of a bulk crystal in our DFT code (44 atoms): 19 s on 60 vCPUs (AMD EPYC).", "r²SCAN+rVV10 relaxation of a slab in our DFT code, 3 runs (126 to 258 atoms): 364 to 12,417 s each on 16 vCPUs (AMD EPYC, Intel Xeon).", "r²SCAN+rVV10 single point of a slab in our DFT code, 2 runs (126 to 258 atoms): 113 to 1,335 s each on 16 vCPUs (AMD EPYC).", "r²SCAN+rVV10 relaxation of a slab in our DFT code (132 atoms): 260 s on 16 vCPUs (Intel Xeon).", "r²SCAN+rVV10 single point of a slab in our DFT code (132 atoms): 59 s on 16 vCPUs (AMD EPYC)."]}